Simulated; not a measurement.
{"formula": "Fr2HgF6", "space_group": "Fm-3m", "property": "relaxed structure and formation energy", "method": {"name": "r²SCAN", "program": "our DFT code", "known_error": "On oxides and halides in our tests, it missed measured formation enthalpies by 0.07 eV per atom and volumes by 1% on average."}, "notes": ["A learned potential took the relaxation's first steps, and DFT finished it. No distortion of lower symmetry was looked for, except any that an order of spins or orbitals brings, so the crystal may be unstable against one.", "The values with spin–orbit coupling rest on a further run, with no atom moved and the spins started along c. All the others leave it out. In our tests on six compounds, our DFT code and VASP differed by 0.01 eV per atom on average in the coupling's effect on the formation energy.", "The hull is built from a list of measured and predicted phases of these elements, in the same method. Most of those were relaxed by a learned potential and then loosely by DFT, which in a few left the potential's cell as it was.", "The formation energy is relative to bcc Fr (a calculated form, as the solid has never been made), solid Hg and F₂ molecules.", "Our list of phases has no other structure of this formula, so none was compared.", "Nearly all the compounds of Fr from which the hull is built are copies of like elements' compounds, so a missing competing phase is likelier than usual.", "Francium has no stable isotope, so this crystal is radioactive.", "Its gap is called direct or indirect in the zone of the magnetic cell, which is twice as large as the crystal's primitive cell and folds its bands.", "The gap of a halide in r²SCAN is typically 25 to 35% too narrow, by our tests.", "r²SCAN can choose the wrong magnetic order, or give one to a crystal that really has none."], "structure": {"cell": {"a": 9.336}, "sites": [["Fr", "8c", 0.25, 0.25, 0.25], ["Hg", "4a", 0, 0, 0], ["F", "24e", 0.2226, 0, 0]], "relaxed_in": "r²SCAN", "before_relaxation": {"source": "a guess, made by putting other elements into another crystal's structure, with its cell estimated from like compounds, by learned potentials and a fit to DFT's volumes", "space_group": "Fm-3m", "cell": {"a": 9.271}, "sites": [["Fr", "8c", 0.25, 0.25, 0.25], ["Hg", "4a", 0, 0, 0], ["F", "24e", 0.2279, 0, 0]]}}, "values": {"formation_energy_eV_per_atom": -1.982, "energy_above_hull_meV_per_atom": 0, "band_gap_eV": 1.24, "gap_is_direct": false, "least_direct_gap_eV": 1.28, "density_g_per_cm3": 6.21, "volume_Å3_per_atom": 22.6, "magnetic_order": "antiferromagnetic", "kind_of_order_is_decided_in_this_method": true, "net_moment_μB_per_formula_unit": 0.0, "formation_energy_with_spin_orbit_eV_per_atom": -1.994, "band_gap_with_spin_orbit_eV": 1.2, "dimensions_of_bonding": 3, "is_polar": false, "nearest_neighbours_Å": {"Hg–F": 2.08, "Fr–F": 3.31}, "neighbours": {"Fr": "12 F at 3.31 Å [FrF₁₂ cuboctahedron]", "Hg": "6 F at 2.08 Å [HgF₆ octahedron]", "F": "1 Hg at 2.08 Å and 4 Fr at 3.31 Å"}, "lowest_mixture_of_other_formulas": [{"formula": "FrHgF4", "space_group": "C2/c", "share_of_atoms": 0.667, "formation_energy_eV_per_atom": -1.906, "structure_is_by_analogy": true}, {"formula": "FrF2", "space_group": "I4/mmm", "share_of_atoms": 0.333, "formation_energy_eV_per_atom": -1.992, "structure_is_by_analogy": true}], "energy_above_that_mixture_meV_per_atom": -48}, "notes_on_the_results": {"notes": ["The relaxed crystal is itself among the listed phases, one built by analogy with a form of Cs₂HgF₆."]}, "run_times": {"relaxation_and_ground_state": ["The learned potential PET-MAD, first guess at the structure, which DFT may not use (9 atoms): 17 s on 4 vCPUs (AMD EPYC).", "Our DFT code, r²SCAN single point, 7 runs: from 3 s (9 atoms, 3×3×3 k-mesh, light settings) to 30 s (18 atoms, 32 k-points, spin-polarised, light settings) on 4 vCPUs, summing to 1.8 min.", "Our DFT code, r²SCAN single point (18 atoms, 108 k-points, spin-polarised): 14 s on 16 vCPUs (AMD EPYC).", "Our DFT code, r²SCAN relaxation (9 atoms, 4×4×4 k-mesh, spin-polarised, 5 steps): 33 s on 4 vCPUs (AMD EPYC).", "Our DFT code, r²SCAN single point with band energies, 2 runs (18 atoms, 108 k-points, spin-polarised): 10 s (bands at 12 k-points) and 20 s (bands at 44 k-points) on 16 vCPUs (AMD EPYC).", "Our DFT code, r²SCAN single point with band energies (18 atoms, 3×3×3 k-mesh, bands at 10 k-points, spin-polarised): 51 s on 4 vCPUs (Intel Xeon).", "Our DFT code, r²SCAN+SOC single point with band energies (18 atoms, 3×3×3 k-mesh, bands at 10 k-points): 2.2 min on 16 vCPUs (Intel Xeon).", "Together these used 61 vCPU-minutes."]}}